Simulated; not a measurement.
{"formula": "RaAlSi5O2N7", "space_group": "P1", "property": "effective masses", "method": {"name": "r²SCAN without spin–orbit coupling or phonons, as the bare bands' conductivity masses, averaged over each edge's carriers at 300 K", "program": "The DFT code and BoltzTraP2 26.3.1", "known_error": "In our tests against HSE06 with spin–orbit coupling, r²SCAN's mean masses were 8% off for the electrons of 12 semiconductors and 13% off for the holes of nine, which were mostly too light."}, "notes": ["A carrier's mass is the harmonic mean over directions.", "The distance to the next band is the least at one k-point, among the states within 0.1 eV of the edge.", "Coordinates of k are in the reciprocal axes of the conventional cell.", "The remaining notes are on the crystal's structure and ground state.", "Nearly all the compounds of Ra from which the hull is built are copies of like elements' compounds, so a missing competing phase is likelier than usual.", "The gap in r²SCAN is typically 20 to 30% too narrow, by our tests."], "structure": {"cell": {"a": 4.906, "b": 6.788, "c": 6.842, "alpha": 74.27, "beta": 69.6, "gamma": 69.08}, "sites": [["Ra", "1a", 0, 0, 0], ["Al", "1a", 0.6393, 0.5159, 0.153], ["Si", "1a", 0.1379, 0.3196, 0.3404], ["Si", "1a", 0.3053, 0.8423, 0.4824], ["Si", "1a", 0.3211, 0.4484, 0.8602], ["Si", "1a", 0.6323, 0.1279, 0.5418], ["Si", "1a", 0.8088, 0.6413, 0.6639], ["O", "1a", 0.4378, 0.7595, 0.2537], ["O", "1a", 0.8899, 0.485, 0.4967], ["N", "1a", 0.0321, 0.085, 0.4559], ["N", "1a", 0.056, 0.4328, 0.1046], ["N", "1a", 0.1322, 0.6682, 0.6884], ["N", "1a", 0.457, 0.2097, 0.7773], ["N", "1a", 0.5028, 0.2871, 0.3276], ["N", "1a", 0.5885, 0.5396, 0.8933], ["N", "1a", 0.5891, 0.8788, 0.5536]], "relaxed_in": "r²SCAN", "starting_structure": "a guess, made by putting other elements into another crystal's structure, with its cell estimated from like compounds, by learned potentials and a fit to DFT's volumes"}, "values": {"electron_mass_mₑ": 0.42, "electron_masses_by_direction_mₑ": {"at 22° from [11−1]": 0.39, "at 18° from [101]": 0.41, "at 30° from [1−1−1]": 0.45}, "electron_density_of_states_mass_mₑ": 0.41, "effective_density_of_conduction_states_at_300_K_per_cm3": 6.5e+18, "conduction_bottom_at": "Γ", "distance_to_the_next_conduction_band_eV": 0.63, "hole_mass_mₑ": 1.8, "hole_masses_by_direction_mₑ": {"at 12° from [01−1]": 1.3, "at 4° from [1−1−1]": 1.6, "at 12° from a": 4.3}, "hole_density_of_states_mass_mₑ": 2.0, "effective_density_of_valence_states_at_300_K_per_cm3": 6.9e+19, "valence_top_at": "zone-boundary point k = (0, 0.5, 0.5)", "distance_to_the_next_valence_band_eV": 0.58}, "ground_state": {"method": "r²SCAN", "program": "dft", "energy_above_hull_meV_per_atom": 0, "magnetic_order": "none"}, "run_times": {"this_property": ["r²SCAN single point with band energies, 5 runs (16 atoms, 60 k-points): from 26 s to 53 s (both of those: bands at 320 k-points) on 16 vCPUs, summing to 2.9 min.", "BoltzTraP2, band interpolation and Boltzmann transport (16 atoms, 3 bands, 676 irreducible k-points): 14 s on 4 vCPUs (AMD EPYC).", "Together these used 47 vCPU-minutes."]}}